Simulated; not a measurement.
{"title": "Ordered monolayers of R–CH=CH₂ (R = 1H,1H,2H,2H-perfluorodecyl) on Ge(100)-(2×1), with one H on each dimer atom", "method": "Plane-wave PAW DFT in VASP 6.6.1, at 0 K with no vibrations. rev-vdW-DF2 relaxed the structures, and r²SCAN+rVV10, optB88-vdW and BEEF-vdW are single points on those. The three vdW-DFs use VASP's recommended PAW datasets at 500 eV, and r²SCAN+rVV10 harder ones at 600 eV. The single points have real-space projectors, a dipole correction and on a metal a finer mesh of k-points than the relaxations. Smearing is Gaussian, of 0.15 eV on a metal and otherwise 0.03, and energies are extrapolated to none. At each density, rigid molecules with extended chains were packed from random starts, the learned potential PET-MAD-S with D3 relaxed and varied the best of those, and DFT relaxed the lowest few. The free molecule is the lowest of up to four conformers, with its chain extended.", "known_errors": "This kind of calculation missed our marks against measured monolayers, each of which was compared at its measured density, or else at the one with the lowest energy per molecule. For 33 layers the change of work function was off by 0.5 to 0.6 eV (69 to 87%, by the functional), mostly too negative, which is about as poor as guessing one value. Only 8 of those were measured from a clean face, and there rev-vdW-DF2 was off by 0.4 eV (56%). The tilts of 22 were off by 23° (109%), mostly too large. The thicknesses of 13 were off by 18%, and the densities of 18 by 19%, both mostly too small. The energies are unchecked. A second, harder search of 55 random layers found a packing over 0.1 eV lower for 3 of them, by up to 0.3 eV (16%). It moved their changes of work function, which depend strongly on the packing, by about 0.14 eV (12%) on average, and by up to 1.6 eV. Finer k-points moved 16 layers' energies by at most 0.02 eV (0.3% on average). The layer is a perfect crystal with at most three molecules in its cell, on a flat face. So small a cell can space the heads unevenly, which overstates a layer's crowding. A real layer has disordered chains, domains and pinholes, and may rebuild the face, as thiolates do on Cu, Ag and Au by binding adatoms. The search started from the stated form of the head, with acidic protons free to move, so another form may be lower. No barrier to forming the layer, or to its falling apart, was calculated. The energies leave out the entropy that a gas loses on binding, and any solvent, so they don't by themselves say which density forms. ", "face": {"name": "Ge(100)-(2×1), with one H on each dimer atom", "made": "The slab was cut from the bulk crystal, with 7 atomic layers and an H-capped back. The lowest 2 layers and their H are held. It keeps the lattice constants of r²SCAN+rVV10, and was relaxed again in each layer's own cell."}, "molecule": {"formula": "C₁₂H₇F₁₇", "smiles": "C=CCCC(F)(F)C(F)(F)C(F)(F)C(F)(F)C(F)(F)C(F)(F)C(F)(F)C(F)(F)F", "R": "1H,1H,2H,2H-perfluorodecyl"}, "equation": "Ge–H* + R–CH=CH₂ → Ge–CH₂CH₂R*", "notation": "* marks what is on the face, and a negative energy is downhill from the clean face and the gas. A tilt is from the face's normal, and the thickness runs from the clean face's highest atom to each molecule's highest, both other than H, and is averaged over the cell's molecules. The change of work function is that of the vacuum level over the face, against that under the slab. It leaves out band bending.", "layers": [{"molecules_per_nm²": 3.13, "area_per_molecule_Å²": 32.0, "molecules_in_the_cell": 2, "k_points": "2×2", "energy_of_the_equation_per_molecule_eV": {"rev-vdW-DF2": -1.97, "r²SCAN+rVV10": -2.29, "optB88-vdW": -2.49, "BEEF-vdW": -1.92}, "energy_per_area_in_rev-vdW-DF2_eV_per_nm²": -6.2, "change_of_work_function_eV": {"rev-vdW-DF2": 0.5, "r²SCAN+rVV10": 0.51, "optB88-vdW": 0.49, "BEEF-vdW": 0.49}, "tilt_of_each_tail_degrees": [40, 41], "thickness_Å": 13.2, "gauche_bonds_within_the_cell's_tails": 0, "each_molecule's_bonds_to_the_face_Å": ["C–Ge 1.99", "C–Ge 2.01"], "packings_relaxed_with_the_potential": 80, "DFT's_other_packings_above_it_eV_per_molecule": [0.01, 0.05]}], "structure_of_one_layer": {"molecules_per_nm²": 3.13, "cell_Å": [[5.657, -5.657, 0.0], [5.657, 5.657, 0.0], [0.0, 0.0, 48.0]], "atoms_Å": ["Ge 2.83 0.00 1.94 held", "H 1.98 -0.85 1.01 held", "H 3.68 0.85 1.01 held", "Ge 8.49 0.00 1.94 held", "H 7.64 -0.85 1.00 held", "H 9.33 0.85 1.00 held", "Ge 4.24 -1.41 3.35 held", "Ge 4.24 4.24 3.35 held", "Ge 5.68 -0.02 4.79", "Ge 5.63 -5.64 4.80", "Ge 7.08 -1.41 6.31", "Ge 1.40 -1.43 6.18", "Ge 8.48 -0.01 7.83", "Ge 2.84 0.00 7.53", "Ge 4.31 4.17 9.20", "Ge 4.18 -1.32 9.11", "Ge 0.57 -0.52 10.44", "Ge 5.10 0.50 10.52", "Ge 5.66 2.83 1.94 held", "H 4.81 1.98 1.01 held", "H 6.51 3.68 1.01 held", "Ge 5.66 -2.83 1.94 held", "H 4.81 -3.67 1.00 held", "H 6.50 -1.98 1.00 held", "Ge 7.07 1.41 3.35 held", "Ge 1.41 1.41 3.35 held", "Ge 2.84 -2.85 4.80", "Ge 8.47 -2.80 4.79", "Ge 4.23 -4.25 6.32", "Ge 4.25 1.43 6.15", "Ge 5.66 -2.82 7.79", "Ge 5.64 2.82 7.60", "Ge 1.49 1.33 9.09", "Ge 6.96 1.45 9.18", "Ge 3.32 2.29 10.44", "H 2.87 2.66 11.89", "Ge 7.97 3.35 10.37", "H 8.35 3.04 11.85", "C 6.12 5.73 12.33", "C 5.02 6.75 12.61", "C 5.23 7.40 13.98", "C 4.00 8.17 14.45", "C 4.27 8.90 15.74", "F 5.15 9.95 15.48", "F 4.89 8.08 16.66", "C 3.00 9.51 16.41", "F 2.48 10.43 15.52", "F 2.09 8.50 16.56", "C 3.22 10.23 17.78", "F 4.01 11.32 17.54", "F 3.87 9.39 18.63", "C 1.92 10.75 18.50", "F 1.08 9.69 18.69", "F 1.34 11.66 17.66", "C 2.18 11.42 19.90", "F 2.74 10.49 20.73", "F 3.06 12.45 19.73", "C 0.88 11.96 20.61", "F 0.17 12.74 19.74", "F 0.13 10.88 20.95", "C 1.15 12.79 21.91", "F 1.83 12.02 22.80", "F 1.90 13.89 21.60", "C -0.14 13.31 22.63", "F -0.93 12.29 23.02", "F -0.85 14.13 21.83", "F 0.24 14.01 23.73", "H 7.12 6.16 12.53", "H 6.01 4.85 12.97", "H 5.00 7.53 11.83", "H 4.04 6.25 12.58", "H 6.10 8.08 13.93", "H 5.48 6.63 14.72", "H 3.67 8.91 13.71", "H 3.16 7.47 14.61", "C 5.50 -0.16 12.38", "C 6.43 0.74 13.19", "C 5.85 2.10 13.59", "C 4.84 2.01 14.74", "C 4.34 3.38 15.18", "F 3.59 3.97 14.17", "F 5.40 4.24 15.42", "C 3.48 3.37 16.47", "F 2.27 2.79 16.17", "F 4.12 2.60 17.40", "C 3.23 4.76 17.15", "F 2.91 5.68 16.19", "F 4.39 5.15 17.76", "C 2.08 4.74 18.22", "F 1.98 3.50 18.77", "F 0.91 5.03 17.58", "C 2.28 5.78 19.38", "F 3.20 5.27 20.25", "F 2.75 6.94 18.85", "C 0.95 6.10 20.16", "F 0.23 6.98 19.41", "F 0.23 4.95 20.32", "C 1.19 6.73 21.57", "F 1.72 5.78 22.40", "F 2.08 7.76 21.45", "C -0.08 7.29 22.27", "F -0.99 6.30 22.43", "F -0.64 8.29 21.57", "F 0.27 7.76 23.49", "H 5.95 -1.15 12.24", "H 4.53 -0.30 12.87", "H 6.74 0.20 14.11", "H 7.36 0.91 12.61", "H 5.37 2.58 12.71", "H 6.67 2.77 13.90", "H 3.95 1.41 14.48", "H 5.31 1.53 15.61"]}, "run_times": ["rev-vdW-DF2 relaxation of a molecule in VASP, with the learned potential PET-MAD-S choosing the steps, 2 runs (36 atoms): 497 to 506 s each on 32 vCPUs (AMD EPYC).", "single points of a molecule in VASP, in rev-vdW-DF2, optB88-vdW, BEEF-vdW (36 atoms): 1,509 s on 32 vCPUs (AMD EPYC).", "single points of a molecule in VASP, in r²SCAN+rVV10 (36 atoms): 500 s on 32 vCPUs (AMD EPYC).", "search over packings with the learned potential PET-MAD-S and D3 (112 atoms): 607 s on 32 vCPUs (AMD EPYC).", "rev-vdW-DF2 relaxation in VASP, with the learned potential PET-MAD-S choosing the steps, 3 runs (112 atoms): 6,191 to 13,201 s each on 32 vCPUs (AMD EPYC).", "rev-vdW-DF2 relaxation in VASP, with the learned potential PET-MAD-S choosing the steps, 2 runs (40 atoms): 1,277 to 1,975 s each on 16 vCPUs (AMD EPYC).", "single points in VASP, in rev-vdW-DF2, optB88-vdW, BEEF-vdW (112 atoms): 1,300 s on 32 vCPUs (AMD EPYC).", "single points in VASP, in r²SCAN+rVV10, 2 runs (40 to 112 atoms): 872 to 1,664 s each on 32 vCPUs (AMD EPYC, Intel Xeon).", "single points in VASP, in rev-vdW-DF2, with spin (112 atoms): 775 s on 32 vCPUs (AMD EPYC).", "single points in VASP, in rev-vdW-DF2, optB88-vdW, BEEF-vdW (40 atoms): 3,108 s on 16 vCPUs (AMD EPYC)."]}